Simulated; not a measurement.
{"reaction": "MoO2Br2 + SiH3NHSiH3 → MoO2(N(SiH3)2)Br + HBr", "site": "SiH3NHSiH3 stands for an imide bridge. The surface is silicon nitride.", "what": "Exchange. It breaks Mo–Br and H–N, and makes Mo–N and H–Br.", "about": "In area-selective deposition, unwanted growth often starts at a few sites or flaws of the surface that should stay bare. This is one first reaction at such a site, of a precursor, a fragment of one, an inhibitor, a co-reactant or a by-product. The second reactant is a small molecule that stands for one site of a surface, and its other groups only cap the bonds that would go on into the solid. It's free in the gas, so it lacks the solid's stiffness, crowding and neighbouring sites, and a cap that bends round and binds can set a value or a trend. Each molecule is taken as a monomer, though some dimerise, as many of Al's do. The entropies and rates are those of two free molecules, so they don't give a chance of sticking to a surface. The reaction was listed by rule, so the same pair may react faster in another way, and its molecules may never have been made. A complex may be held by a cap, and needn't be the lowest. Formulas show which atoms were joined at the start, and no multiple bonds.", "method": {"program": "PySCF 2.15.1, in Gaussian basis sets with density fitting. Elements beyond Kr have scalar-relativistic core potentials, and lighter ones no relativity.", "search": "The learned potential OrbMol-v2 searched each molecule's shapes, conformers and spins. It sought the path from random guesses with the bonds half made, and by drawing the free molecules together, and followed each saddle down on both sides. Isomers of one complex are taken to interconvert freely.", "structures": "The lowest few forms of each molecule and the lowest path's saddles were relaxed in ωB97X-D3(BJ), in def2-TZVP with def2-SVP on C and H. So were that path's intermediates, and the reactants' complex and the deepest one where the potential binds them by over 34 kJ/mol, in one whole spin. That functional also gave the harmonic vibrations (by finite differences), the dipoles, the Mayer bond orders and the Hirshfeld charges, whose free atoms are spherical, spin-restricted Hartree–Fock ones.", "energies": "Single points on those structures in def2-TZVPD, with no counterpoise correction. ωB97M-V is the main method, and each molecule has the spin that is lowest in it. Open shells are unrestricted, and so is a singlet saddle, pair's complex or molecule with a partly filled d shell, where ωB97X-D3(BJ) finds that lower. Those states were tested for stability only in that functional, from which the others start. The d⁰ molecules of Cr, Ru and Os were tested too, unless a doubt says otherwise, but are taken as open shells only where all four functionals prefer that by 8 kJ/mol or more, since exact exchange favours it. Other singlet molecules are restricted and untested. r²SCAN has no exact exchange, and usually puts barriers too low. Spin–orbit coupling is left out, but for the levels of free O, OH and halogen atoms, which are from separate first-order PBE0 runs in our DFT code.", "CCSD(T)": "On restricted Hartree–Fock orbitals with a frozen core, in def2-TZVPP, plus MP2's change on going to def2-QZVPP. It isn't extrapolated to a complete basis. Transition metals' outer s and p shells, and the d shells of Ga to Br and In to I, are correlated in these valence bases with no counterpoise correction, which overbinds their saddles and complexes (by up to 26 kJ/mol, or 39%, in a few tests in MP2).", "thermal_terms": "Ideal gases at 1 bar, of rigid rotors with unscaled harmonic vibrations, each in one conformer. The entropy of modes under about 100 cm⁻¹ is damped by Grimme's formula. All the methods share these terms.", "rates": "Transition-state theory from the free reactants over each saddle, with Eckart's tunnelling. That is in series with their meeting, as hard spheres 5 Å across, and with the products' parting, by detailed balance with such a meeting (or for a single product, with its falling apart at kT/h). They're forward rates, in the limit of high pressure, with any complex in a steady state. An error of 10 kJ/mol changes one eightfold at 300 °C. The shared entropies' error can be tenfold too, and isn't in the spread."}, "known_errors": ["Against measurements on small molecules, ωB97M-V missed three of our five marks. Its reaction enthalpies are off by 7 kJ/mol on average (8%) in 27 cases with no transition metal, which passed, and by 20 (24%) in 14 with one, which missed. Its 16 rates of abstraction are off threefold on average, which passed. Its 12 other rates are off twentyfold, and their changes between like cases by 106%, which missed. The worst are its only two of transition metals: Ti(NMe2)4 with NH3 is ten million times too slow, for no known reason, and Fe(CO)4 with H2, which changes spin, 20,000 times too fast. Its 20 activation energies are off by 7 kJ/mol (42%), which missed. In that order CCSD(T), which lacks that Ti case, is off by 6%, 16%, elevenfold, eightfold and 21%. Four more cases have no calculated rate. Nearly all the rates are of silanes and germanes, and none is of Mo, W, Ru, Rh or Ir, nor of an exchange between centres, a silylation, an addition to an oxo or a transfer of O.", "In 47 random cases with a rate, most of them small, a separate search from other random starts gave one over ten times higher in 1 (2%), by 300,000 times, and over ten times lower in 2.", "DFT refines only the potential's lowest saddle for a stage, unless that fails. ", "No site's model was checked against a measurement on a surface. So a small difference between two sites may be chance."], "molecules": {"MoO2Br2": {"spin": "singlet", "reacting_bonds": ["Mo–Br 2.38 Å, order 1.03"], "charges_e": ["Mo +0.83"], "dipole_D": 1.25, "symmetry_number": 2}, "SiH3NHSiH3": {"spin": "singlet", "reacting_bonds": ["H–N 1.01 Å, order 0.91"], "dipole_D": 0.92, "symmetry_number": 2}, "MoO2(N(SiH3)2)Br": {"spin": "singlet", "reacting_bonds": ["Mo–N 1.91 Å, order 0.97"], "charges_e": ["Mo +0.88"], "dipole_D": 3.27, "symmetry_number": 1}, "HBr": {"spin": "singlet", "reacting_bonds": ["H–Br 1.42 Å, order 0.99"], "dipole_D": 0.95, "symmetry_number": 1}}, "reaction_enthalpy_at_298_K_kJ_mol": {"ωB97M-V": 28.6, "PW6B95-D3(BJ)": 31.5, "PBE0-D3(BJ)": 30.3, "r²SCAN-D4": 32.9, "CCSD(T)": 28.2, "range": "4.7 kJ/mol, 16% of their mean size", "signs": "agree"}, "of_which_zero_point_kJ_mol": -10.5, "reaction_entropy_at_298_K_J_mol_K": -19.7, "ωB97M-V_reaction_free_energy_at_1_bar_kJ_mol": {"100 °C": 36.2, "200 °C": 38.3, "300 °C": 40.4, "400 °C": 42.3}, "paths": [{"whole_spin": "singlet", "tries": 128, "path": "The lowest found. A lower one may exist.", "stages": [{"saddle_between": "the reactants' complex and the products' complex, by descents on the potential, whose saddle is like this one", "imaginary_mode_cm-1": "608i", "enthalpy_over_the_free_reactants_at_298_K_kJ_mol": {"ωB97M-V": 67.2, "PW6B95-D3(BJ)": 66.6, "PBE0-D3(BJ)": 54.8, "r²SCAN-D4": 56.5, "CCSD(T)": 61.5, "range": "12.4 kJ/mol, 20% of their mean size", "signs": "agree"}, "of_which_zero_point_kJ_mol": -10.3, "entropy_at_298_K_J_mol_K": -179.4, "parting": ["Mo–Br 3.12 Å, order 0.35", "H–N 1.45 Å, order 0.20"], "forming": ["Mo–N 2.02 Å, order 0.73", "H–Br 1.57 Å, order 0.70"], "charge_on_the_first_reactants_atoms_e": -0.05, "structure_Å": "Mo 0.00 0.00 0.00; Br -2.63 1.52 -0.70; Br 0.10 -0.17 -2.40; O 0.59 1.44 0.56; O 1.11 -1.14 0.48; Si -1.55 0.11 2.83; H -0.24 -0.21 3.46; H -1.78 1.56 2.78; H -2.64 -0.60 3.55; N -1.56 -0.50 1.17; H -2.37 0.43 0.39; Si -2.00 -2.18 0.90; H -1.37 -3.03 1.94; H -3.48 -2.31 0.94; H -1.48 -2.52 -0.44"}], "lowest_complexes_found": [{"what": "the reactants' complex", "enthalpy_over_the_free_reactants_at_298_K_kJ_mol": {"ωB97M-V": -35.8, "PW6B95-D3(BJ)": -35.8, "PBE0-D3(BJ)": -35.7, "r²SCAN-D4": -29.1, "range": "6.7 kJ/mol, 20% of their mean size", "signs": "agree"}, "entropy_at_298_K_J_mol_K": -189.6, "parting": ["Mo–Br 2.50 Å, order 0.91", "H–N 1.02 Å, order 0.89"], "forming": ["Mo–N 2.28 Å, order 0.44", "H–Br 2.61 Å, order 0.00"], "charge_on_the_first_reactants_atoms_e": -0.17}]}], "rates": {"°C": [100, 200, 300, 400], "log10_rate_constant_cm3_per_molecule_and_s": {"ωB97M-V": [-25.2, -23.1, -21.7, -20.6], "PW6B95-D3(BJ)": [-25.1, -23.0, -21.6, -20.6], "PBE0-D3(BJ)": [-23.4, -21.7, -20.5, -19.7], "r²SCAN-D4": [-23.7, -21.9, -20.7, -19.8], "CCSD(T)": [-24.4, -22.4, -21.1, -20.2], "range": [1.8, 1.4, 1.2, 0.9]}, "ωB97M-V_log10_chance_per_collision": [-15.6, -13.6, -12.2, -11.2], "ωB97M-V_limited_at_300_°C_by": "a saddle", "ωB97M-V_tunnelling_factor_at_the_highest_saddle": [1.3, 1.2, 1.1, 1.1]}, "run_times": ["search over shapes, conformers and spins, with the learned potential OrbMol-v2, 4 runs (2 to 13 atoms): 14 to 48 s each on 4 vCPUs (AMD EPYC).", "ωB97X-D3(BJ) relaxations and vibrations, and single points in four functionals, in PySCF, 2 runs (5 to 13 atoms): 280 to 1,483 s each on 8 vCPUs (AMD EPYC).", "ωB97X-D3(BJ) relaxations and vibrations, and single points in four functionals, in PySCF, 2 runs (2 to 10 atoms): 10 to 154 s each on 4 vCPUs (AMD EPYC, Intel Xeon).", "search for a reaction's path, with the learned potential OrbMol-v2, 2 runs (15 atoms): 394 to 403 s each on 16 vCPUs (AMD EPYC).", "ωB97X-D3(BJ) saddle search and vibrations, and single points in four functionals, in PySCF (15 atoms): 1,237 s on 16 vCPUs (Intel Xeon).", "ωB97X-D3(BJ) relaxation of a complex, its vibrations, and single points in four functionals, in PySCF (15 atoms): 1,255 s on 16 vCPUs (AMD EPYC).", "CCSD(T) in a triple-zeta basis, and MP2 in that and a quadruple-zeta one, in PySCF, 2 runs (13 to 15 atoms): 4,295 to 6,042 s each on 32 vCPUs (AMD EPYC, Intel Xeon).", "CCSD(T) in a triple-zeta basis, and MP2 in that and a quadruple-zeta one, in PySCF, 2 runs (5 to 10 atoms): 98 to 796 s each on 8 vCPUs (AMD EPYC).", "CCSD(T) in a triple-zeta basis, and MP2 in that and a quadruple-zeta one, in PySCF (2 atoms): 6 s on 4 vCPUs (AMD EPYC)."]}